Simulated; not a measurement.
{"property": "nucleation of a metal on a surface: a small cluster, flat against heaped", "metal": "Mg", "atoms": 6, "substrate": "W(110)", "series": ["Mg clusters on W(110), by the number of atoms", "Clusters of 6 atoms on W(110), by the metal", "Clusters of 6 Mg atoms, by the substrate"], "slab": "The slab was cut from the bulk crystal, and its lowest 48 atoms are held. Its cell has 96 atoms.", "method": "Plane-wave PAW DFT, with a dipole correction, a 3×3 k-mesh and 0.15 eV of Gaussian smearing, from which the energies are extrapolated to none. r²SCAN+rVV10 (cutoff 450 eV) chose the structures. RPBE (420 eV) and PBEsol (420 eV) relaxed those again wherever they give a value, with no wider search. Each of these has its own lattice constant. In the DFT code each final energy had a search for lower electronic states with collinear spins, which doesn't try every magnetic order. There is no spin–orbit, zero-point or thermal term, and no vibrations were calculated. The free atom is in each method's lowest state, which needn't be the real atom's.", "search": "The learned potentials PET-MAD-S v1.6.0 and PET-OMat-S v1.0.0 (with D3) relaxed 200 random, grown and altered starts, and any that split or came within 4.3 Å of its periodic image was dropped. r²SCAN+rVV10 at 450 eV on a 2×2 k-mesh shifted off Γ began to relax 20 of their low structures, and went on with 6, of which 3 had the full settings. A potential also chose some of the relaxations' steps, but every structure here ends on DFT's own forces (at most 0.06 eV/Å, or 0.08 in the other relaxed methods).", "definitions": "A cluster is heaped if an atom sits on top of others, or stands over 1.2 Å above one and clearly further from the slab, so an upright one counts. Any other is called flat, and can be tilted, puckered or even three-dimensional. Either may be a saddle. One under which a bond of the slab has parted counts apart, as reacted. Reactions, alloying and defects weren't searched for. But for their difference, the energies are of the lower of flat and heaped, and a positive binding is a gain.", "known_errors": "This method missed our own marks against measurements. In r²SCAN+rVV10, dimers' binding on metals had a median error of 47% (0.09 eV; always guessing the measured median gives 34%), too strong in 6 of 14, with the right sign in 10 of 11 changes over 0.1 eV. Lone atoms' binding, nearly all on metals, had a median error of 26% (0.53 eV; always guessing the measured median gives 15%), too strong in 21 of 26, with the right sign in 48 of 62 changes over 0.1 eV. Whether the flat cluster of six is the lower gave the observed wetting in 50 of 59 pairs, and wrongly said 'wets' in 9 and 'does not wet' in 0, while guessing that metals alone are wetted gets 50. No nitride, silica or passivated face was among these. A search of twice the effort from another seed, on 25 random pairs of this sort, ended over 0.1 eV lower for 8 of 129 structures and as much higher for 1 (by at most 1.2 eV, or 11% of that one's binding against free atoms). It found 6 forms that the first hadn't, and missed 3. With a denser mesh (and a metal one layer thicker) or a wider sheet, the binding per atom of 12 clusters of four against free atoms moved by at most 0.09 eV (2%). Heaped less flat moved by at most 0.11 eV (10% of its mean size), but for one case whose new search missed the lowest heap, by 2.0 eV.", "doubts": ["Some of these results are doubtful; see the notes after them."], "energies_eV": {"heaped less flat, for the whole cluster (positive if flat is lower)": {"r²SCAN+rVV10": 1.58, "RPBE": 1.25, "PBEsol": 1.49}, "binding per atom, against lone adatoms": {"r²SCAN+rVV10": 0.09, "RPBE": 0.12, "PBEsol": 0.1}, "binding of the last atom, against a lone adatom": {"r²SCAN+rVV10": 0.17, "RPBE": 0.21, "PBEsol": 0.19}, "energy per atom over the bulk metal": {"r²SCAN+rVV10": -0.7, "RPBE": -0.55, "PBEsol": -0.66}, "binding per atom, against free atoms": {"r²SCAN+rVV10": 2.52, "RPBE": 1.88, "PBEsol": 2.38}, "binding against two clusters, of 4 and 2 atoms": {"r²SCAN+rVV10": 0.32, "RPBE": 0.34, "PBEsol": 0.33}, "binding against two clusters, of 3 and 3 atoms": {"r²SCAN+rVV10": 0.29, "RPBE": 0.32, "PBEsol": 0.34}}, "agreement_on_the_sign": {"heaped less flat, for the whole cluster (positive if flat is lower)": "all 3 methods agree", "binding per atom, against lone adatoms": "all 3 methods agree"}, "structures_in_r²SCAN+rVV10": {"surface_cell_ang": [[10.95, -7.74], [7.3, 10.33]], "flat": {"shape": "planar", "raised_atoms": 0, "distances_between_neighbours_ang": [3.03, 3.06, 3.06, 3.09, 3.09, 3.18, 3.18, 3.21, 3.21], "each_atom's_nearest_in_the_slab_ang": ["W 2.80, W 2.84, W 3.05", "W 2.83, W 2.84, W 3.17", "W 2.78, W 2.79, W 3.11", "W 2.83, W 2.84, W 3.16", "W 2.80, W 2.84, W 3.05", "W 2.78, W 2.79, W 3.10"], "heights_over_the_clean_slab's_highest_atom_but_H_ang": [2.33, 2.38, 2.29, 2.38, 2.33, 2.29], "largest_move_of_a_slab_atom_but_H_ang": 0.07, "bader_charge_e": 6.93, "atoms'_Hirshfeld_moments_muB": [0.0, 0.0, 0.0, 0.0, 0.0, 0.0], "moment_of_the_cell_muB": 0.0, "work_function_eV": 3.78, "binding_within_the_cluster_lifted_off_and_frozen_eV": 1.91, "binding_of_that_frozen_cluster_to_the_slab_eV": 13.2, "distance_to_its_periodic_image_ang": 5.2, "atoms_from_its_middle_ang": ["Mg 2.48 1.14 0.00", "Mg -0.57 1.40 0.05", "Mg 1.31 4.00 -0.04", "Mg 0.57 -1.40 0.05", "Mg -2.48 -1.14 0.00", "Mg -1.31 -4.00 -0.04"], "nearest_slab_atoms_ang": ["W 0.47 2.60 -2.29", "W -0.47 -2.60 -2.29", "W 2.30 5.22 -2.35", "W -2.30 -5.21 -2.35", "W 1.37 -0.01 -2.30", "W -1.37 0.01 -2.30", "W -3.23 -2.63 -2.30", "W 3.22 2.64 -2.30", "W 4.11 0.01 -2.31", "W -4.12 0.00 -2.31", "W 0.45 -5.18 -2.30", "W -0.46 5.18 -2.30", "W 2.29 -2.59 -2.33", "W -2.30 2.60 -2.33"]}, "heaped": {"shape": "three-dimensional", "raised_atoms": 1, "distances_between_neighbours_ang": [2.91, 3.07, 3.08, 3.08, 3.08, 3.17, 3.23, 3.23, 3.29, 3.3], "each_atom's_nearest_in_the_slab_ang": ["W 2.80, W 2.80, W 3.15", "W 2.82, W 2.82, W 3.04", "W 2.80, W 2.80, W 3.16", "W 2.83, W 2.84, W 3.02", "W 4.75", "W 2.83, W 2.85, W 3.03"], "heights_over_the_clean_slab's_highest_atom_but_H_ang": [2.31, 2.35, 2.31, 2.34, 4.7, 2.34], "largest_move_of_a_slab_atom_but_H_ang": 0.07, "bader_charge_e": 5.41, "atoms'_Hirshfeld_moments_muB": [0.0, 0.0, 0.0, 0.0, 0.0, 0.0], "moment_of_the_cell_muB": 0.0, "work_function_eV": 3.68, "binding_within_the_cluster_lifted_off_and_frozen_eV": 2.51, "binding_of_that_frozen_cluster_to_the_slab_eV": 11.02, "distance_to_its_periodic_image_ang": 6.2, "atoms_from_its_middle_ang": ["Mg 1.00 3.25 -0.41", "Mg -1.09 0.78 -0.38", "Mg -2.72 -2.02 -0.41", "Mg 0.35 -2.19 -0.38", "Mg 0.30 -0.22 1.97", "Mg 2.18 0.40 -0.38"], "nearest_slab_atoms_ang": ["W -1.73 -0.71 -2.69", "W 0.10 1.88 -2.69", "W 1.95 4.51 -2.73", "W -3.60 -3.34 -2.73", "W 1.01 -0.71 -2.70", "W -0.86 -3.34 -2.69", "W 2.87 1.92 -2.69", "W 1.92 -3.31 -2.71", "W 3.76 -0.70 -2.71", "W -2.66 1.89 -2.73", "W -0.82 4.46 -2.69", "W -4.47 -0.71 -2.69"]}}, "lone_adatom": {"binding_against_the_free_atom_eV": {"r²SCAN+rVV10": 2.43, "RPBE": 1.76, "PBEsol": 2.27}, "in_r²SCAN+rVV10": {"each_atom's_nearest_in_the_slab_ang": ["W 2.77, W 2.78, W 3.13, W 3.14"], "heights_over_the_clean_slab's_highest_atom_but_H_ang": [2.24], "largest_move_of_a_slab_atom_but_H_ang": 0.04, "bader_charge_e": 1.18, "atoms'_Hirshfeld_moments_muB": [0.0], "moment_of_the_cell_muB": 0.0, "work_function_eV": 4.46}}, "free_atom's_unpaired_electrons": {"r²SCAN+rVV10": 0.0, "RPBE": 0.0, "PBEsol": 0.0}, "bulk_metal_cohesive_energy_eV": {"r²SCAN+rVV10": 1.82, "RPBE": 1.33, "PBEsol": 1.72}, "clean_slab_in_r²SCAN+rVV10": {"work_function_eV": 4.98}, "other_runs": "Those of the lone adatom, the clean slab and the other references are in this pair's record of two atoms, and each smaller cluster's in its own.", "notes_on_the_results": {"doubts": ["With 6 Mg a learned potential gave a lower structure that came too near its periodic image, such as an endless chain, so a larger cell may hold a lower and longer shape."]}, "run_times": ["search for a cluster's structures on the learned potential PET-MAD-S v1.6.0 (102 atoms): 298 s on 8 vCPUs (Intel Xeon).", "search for a cluster's structures on the learned potential PET-OMat-S v1.0.0 (102 atoms): 247 s on 8 vCPUs (Intel Xeon).", "r²SCAN+rVV10 points of a first look at a cluster (first steps chosen on PET-MAD-S v1.6.0, corrected to them), in the DFT code, 9 runs (102 atoms): 146 to 196 s each on 8 vCPUs (AMD EPYC).", "r²SCAN+rVV10 points of a first look at a cluster (first steps chosen on PET-OMat-S v1.0.0, corrected to them), in the DFT code, 11 runs (102 atoms): 145 to 205 s each on 8 vCPUs (AMD EPYC).", "r²SCAN+rVV10 points that relax a cluster (first steps chosen on PET-OMat-S v1.0.0, corrected to them), in the DFT code (102 atoms): 179 s on 8 vCPUs (AMD EPYC).", "r²SCAN+rVV10 points that relax a cluster, with the search for lower states (first steps chosen on PET-OMat-S v1.0.0, corrected to them), in the DFT code, 2 runs (102 atoms): 422 to 571 s each on 32 vCPUs (AMD EPYC).", "r²SCAN+rVV10 points that relax a cluster, with the search for lower states (first steps chosen on PET-MAD-S v1.6.0, corrected to them), in the DFT code (102 atoms): 481 s on 32 vCPUs (AMD EPYC).", "RPBE points that relax a cluster, with the search for lower states (first steps chosen on PET-OMat-S v1.0.0, corrected to them), in the DFT code (102 atoms): 194 s on 32 vCPUs (AMD EPYC).", "PBEsol points that relax a cluster, with the search for lower states (first steps chosen on PET-OMat-S v1.0.0, corrected to them), in the DFT code (102 atoms): 148 s on 32 vCPUs (AMD EPYC).", "r²SCAN+rVV10 single points of a cluster lifted off its slab, with the search for lower states, in the DFT code, 2 runs (6 atoms): 105 to 181 s each on 8 vCPUs (AMD EPYC).", "RPBE points that relax a cluster, with the search for lower states (first steps chosen on PET-MAD-S v1.6.0, corrected to them), in the DFT code (102 atoms): 219 s on 32 vCPUs (AMD EPYC).", "PBEsol points that relax a cluster, with the search for lower states (first steps chosen on PET-MAD-S v1.6.0, corrected to them), in the DFT code (102 atoms): 194 s on 32 vCPUs (AMD EPYC)."]}